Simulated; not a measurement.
{"material": "Pmmn Cu₃Sn(100) on P4₂/nmc ZrO₂(100)", "family": "metals on semiconductors and insulators", "design": {"substrate": "ZrO2 P4_2/nmc", "film": "Cu3Sn", "fit": 1}, "method": "One abrupt interface between two stoichiometric slabs in vacuum, at 0 K, with the film strained to the substrate. Indices are on the axes of each space group's standard setting. Each crystal was relaxed beforehand in r²SCAN+rVV10 in VASP. The learned potential PET-MAD ranked its faces and endings, and with D3 chose the arrangement, and but for magnetic metals and some other magnets set the film's thinning and inner displacements and each slab's far face, which DFT holds as they are. r²SCAN+rVV10 in our DFT code (PAW, 480 eV, dipole correction) relaxed up to 6 Å on each side of the interface, and the same atoms of each slab alone, for up to three pairs of endings. The values are those of the pair with the highest work of separation less the cost of its two cuts, which is the potential's less what the bare slabs gain in DFT. Band edges are those of the unstrained bulk crystals in HSE06, plus any spin–orbit shift from r²SCAN in VASP, lined up by the atoms' potentials in each slab's middle, and followed to the interface along any field there.", "check_against_measurements": {"summary": "The barriers were compared with published measurements on 249 pairs, whatever face was measured and with a pair's two barriers related by its measured gap, and were 0.45 eV off for electrons and 0.53 for holes (root mean square), with the largest misses on wide gaps. Their differences between two substrates under one metal beat predicting none, though for electrons only narrowly without the gaps of over 5 eV, but those between two metals on one substrate didn't: they were 0.44 eV off against 0.38, though 70% of those measured at 0.2 eV or more had the right sign. The works were compared with those of 62 pairs, mostly from liquid drops on ceramics or glass and then raised by 28% (the median by which the solid metals' calculated surface energies exceed their liquids' measured surface tensions), and were 0.76 J/m² too high on average, most of all on nitrides, SiC and diamond, and their differences were worse than predicting none (1.04 against 0.54 J/m²). The dipole is unchecked. Where two metals' barriers were calculated to differ by 0.65 eV or more, the measured difference was typically a third of that, so a ranking of metals is the calculation's, and may not hold in real contacts. The 25 electron barriers that were calculated at 0.6 eV or less, with 1.5 eV or more for holes, were 0.5 eV too low on average. About a fifth of the library was added after this comparison: most of its magnets, ordered alloys and semimetals, every crystal of over 24 atoms, and those with Pr, Nd or a noble gas. Eleven electron barriers with those metals, seven of them Cr's, were then 0.77 eV off, or 0.43 without Cr on BN, which was 2.2 eV too low. Three more were stopped unfinished.", "properties": {"electron barrier": {"bar": "missed, with an error in a change of substrate of 0.63 eV, against a bar of 0.40 and 1.31 for predicting no change", "least_change_taken_as_resolved": "0.65 eV"}, "hole barrier": {"bar": "missed, with an error in a change of substrate of 0.80 eV, against a bar of 0.40 and 1.71 for predicting no change", "least_change_taken_as_resolved": "0.8 eV"}}, "failed": {"a barrier's change between two metals on one substrate": "an error of 0.44 eV, against a bar of 0.40 and 0.38 for predicting no change", "work of separation": "an error in a change of 1.04 J/m², against a bar of 0.45 and 0.54 for predicting no change"}}, "known_limit": "Against measurements of liquid metals on crystals with a gap, this method's works of separation did worse than predicting no change. They are those of ideal, clean faces, and can be many times the measured ones, above all on diamond, SiC and nitrides.", "warnings": ["Nothing tests how far the two crystals would react in time, or whether this interface could be grown. Other faces, endings or oxygen contents can give very different values."], "substrate": {"formula": "ZrO2", "space_group": "P4_2/nmc", "lattice_lengths_A": [3.596, 3.596, 5.201], "face": "(100)", "cells_in_the_ending": 1, "outer_planes_before_relaxing": "ZrO₂, ZrO₂ at 1.8 Å", "on_the_relaxed_bare_face": "each element's outermost atom lies at a depth of 0.0 Å for O and 0.3 Å for Zr", "hse06_gap_eV": 5.69, "r2scan_rvv10_gap_without_spin_orbit_coupling_eV": 4.58, "spin_orbit_coupling_included": true, "bare_ionisation_energy_eV": 7.11, "bare_electron_affinity_eV": 1.42}, "film": {"formula": "Cu3Sn", "space_group": "Pmmn", "lattice_lengths_A": [4.282, 5.459, 4.757], "face": "(100)", "cells_in_the_ending": 1, "outer_planes_before_relaxing": "Cu₃Sn, Cu₃Sn at 2.1 Å", "on_the_relaxed_bare_face": "each element's outermost atom lies at a depth of 0.0 Å for Sn and 0.3 Å for Cu", "note": "The lattice lengths are the unstrained crystal's, and the bare levels the strained film's.", "bare_work_function_eV": 4.68}, "fit": "3 cells of Cu₃Sn(100) on 4 of ZrO₂(100), with [010] along [001], in 74.8 Å² and 204 atoms; the film is strained by +0.8% and −4.7% in the plane and +2.1% along its normal", "values": {"electron_barrier_eV": 2.2, "hole_barrier_eV": 3.49, "work_of_separation_J_per_m2": 0.85, "shortest_distance_across_A": 2.14, "interface_dipole_eV": 1.06}, "standard_errors": {}, "definitions": {"electron_barrier_eV": "The substrate's conduction edge less the Fermi level.", "hole_barrier_eV": "The Fermi level less the substrate's valence edge.", "work_of_separation_J_per_m2": "The energy to part the interface into two relaxed slabs, with the film still strained.", "shortest_distance_across_A": "The shortest distance between an atom of the substrate and one of the film.", "interface_dipole_eV": "How far joining raises the film's levels against the substrate's, from where a common vacuum level puts them."}, "search": ["the learned potential PET-MAD, with D3's dispersion, relaxed 32 placings, and has a work of separation of 1.09 J/m² for this one", "ZrO₂ ends, before relaxing and in one cell of its face, in ZrO₂, ZrO₂ at 1.8 Å", "Cu₃Sn ends, before relaxing and in one cell of its face, in Cu₃Sn, Cu₃Sn at 2.1 Å"], "other_endings": [], "bonding": "shortest distance across 2.14 Å (Sn–O, the film's atom first); contacts within 1.17 times their covalent radii and 0.7 Å of both atoms' shortest: Sn–O 2.7 per nm² at 2.14–2.21 Å, Cu–O 1.3 per nm² at 2.23 Å, Cu–Zr 12.0 per nm² at 2.94–3.52 Å, Sn–Zr 1.3 per nm² at 3.61 Å", "structure": {"cell_A": [[0.0, 5.201, 0.0], [-14.383, 0.0, 0.0], [0.0, 0.0, 44.8]], "symbols": "Zr O O Zr O O Zr O O Zr O O Zr O O Zr O O Zr O O Zr O O Zr O O Zr O O Zr O O Zr O O Zr O O Zr O O Zr O O Zr O O Zr O O Zr O O Zr O O Zr O O Zr O O Zr O O Zr O O Zr O O Zr O O Zr O O Zr O O Zr O O Zr O O Zr O O Zr O O Zr O O Zr O O Zr O O Zr O O Zr O O Zr O O Zr O O Zr O O Zr O O Zr O O Zr O O Zr O O Zr O O Cu Cu Cu Sn Cu Cu Cu Sn Cu Cu Cu Sn Cu Cu Cu Sn Cu Cu Cu Sn Cu Cu Cu Sn Cu Cu Cu Sn Cu Cu Cu Sn Cu Cu Cu Sn Cu Cu Cu Sn Cu Cu Cu Sn Cu Cu Cu Sn Cu Cu Cu Sn Cu Cu Cu Sn Cu Cu Cu Sn Cu Cu Cu Sn Cu Cu Cu Sn Cu Cu Cu Sn", "substrate_atoms": 132, "positions_from_the_learned_potential_A": [[-10.79, 2.11, 6.84], [-8.99, 0.98, 6.5], [-8.99, 3.43, 6.56], [-8.99, 4.76, 8.11], [-10.79, 0.75, 8.36], [-10.79, 3.39, 8.4], [-10.78, 2.55, 10.33], [-8.99, 1.6, 10.33], [-8.99, 4.19, 10.17], [-8.99, 0.0, 12.01], [-10.79, 1.04, 12.01], [-10.79, 3.64, 12.01], [-10.79, 2.6, 13.81], [-8.99, 1.56, 13.81], [-8.99, 4.16, 13.81], [-8.99, 0.0, 15.61], [-10.79, 1.04, 15.61], [-10.79, 3.64, 15.61], [-10.79, 2.6, 17.41], [-8.99, 1.56, 17.41], [-8.99, 4.16, 17.41], [-8.99, 0.0, 19.21], [-10.79, 1.04, 19.21], [-10.79, 3.64, 19.21], [-10.78, 2.58, 20.96], [-8.98, 1.55, 21.03], [-9.0, 4.16, 21.0], [-8.98, 5.12, 22.88], [-10.82, 0.96, 22.79], [-10.71, 3.6, 22.84], [-10.87, 2.42, 24.46], [-9.04, 1.5, 24.4], [-8.67, 4.07, 24.65], [-7.19, 2.11, 6.84], [-5.39, 0.98, 6.5], [-5.39, 3.43, 6.56], [-5.39, 4.76, 8.11], [-7.19, 0.75, 8.36], [-7.19, 3.39, 8.4], [-7.19, 2.55, 10.33], [-5.39, 1.6, 10.33], [-5.4, 4.19, 10.17], [-5.39, 0.0, 12.01], [-7.19, 1.04, 12.01], [-7.19, 3.64, 12.01], [-7.19, 2.6, 13.81], [-5.39, 1.56, 13.81], [-5.39, 4.16, 13.81], [-5.39, 0.0, 15.61], [-7.19, 1.04, 15.61], [-7.19, 3.64, 15.61], [-7.19, 2.6, 17.41], [-5.39, 1.56, 17.41], [-5.39, 4.16, 17.41], [-5.39, 0.0, 19.21], [-7.19, 1.04, 19.21], [-7.19, 3.64, 19.21], [-7.17, 2.56, 20.91], [-5.39, 1.59, 20.92], [-5.37, 4.19, 21.02], [-5.4, 4.92, 23.01], [-7.13, 0.93, 22.81], [-7.15, 3.55, 22.74], [-7.17, 2.37, 24.39], [-5.42, 1.16, 24.69], [-5.4, 3.67, 24.67], [-3.6, 2.11, 6.84], [-1.8, 0.98, 6.5], [-1.8, 3.43, 6.56], [-1.8, 4.76, 8.11], [-3.59, 0.75, 8.36], [-3.6, 3.39, 8.4], [-3.59, 2.55, 10.33], [-1.8, 1.6, 10.33], [-1.8, 4.19, 10.17], [-1.8, 0.0, 12.01], [-3.6, 1.04, 12.01], [-3.6, 3.64, 12.01], [-3.6, 2.6, 13.81], [-1.8, 1.56, 13.81], [-1.8, 4.16, 13.81], [-1.8, 0.0, 15.61], [-3.6, 1.04, 15.61], [-3.6, 3.64, 15.61], [-3.6, 2.6, 17.41], [-1.8, 1.56, 17.41], [-1.8, 4.16, 17.41], [-1.8, 0.0, 19.21], [-3.6, 1.04, 19.21], [-3.6, 3.64, 19.21], [-3.61, 2.56, 20.91], [-1.82, 1.56, 20.96], [-1.81, 4.16, 21.02], [-1.83, 4.95, 22.96], [-3.63, 0.89, 22.86], [-3.64, 3.51, 22.81], [-3.61, 2.3, 24.46], [-1.81, 1.19, 24.61], [-1.84, 3.69, 24.57], [-0.0, 2.11, 6.84], [-12.59, 0.98, 6.5], [-12.59, 3.43, 6.56], [-12.58, 4.76, 8.11], [-14.38, 0.75, 8.36], [-0.0, 3.39, 8.4], [-14.38, 2.55, 10.33], [-12.58, 1.6, 10.33], [-12.59, 4.19, 10.17], [-12.59, 0.0, 12.01], [0.0, 1.04, 12.01], [0.0, 3.64, 12.01], [0.0, 2.6, 13.81], [-12.59, 1.56, 13.81], [-12.59, 4.16, 13.81], [-12.59, 0.0, 15.61], [0.0, 1.04, 15.61], [0.0, 3.64, 15.61], [0.0, 2.6, 17.41], [-12.59, 1.56, 17.41], [-12.59, 4.16, 17.41], [-12.59, 0.0, 19.21], [0.0, 1.04, 19.21], [0.0, 3.64, 19.21], [-0.03, 2.55, 20.93], [-12.6, 1.56, 21.01], [-12.55, 4.16, 21.02], [-12.62, 5.11, 22.86], [-0.07, 0.92, 22.8], [-14.37, 3.55, 22.79], [-0.14, 2.36, 24.43], [-12.64, 1.45, 24.48], [-12.56, 3.99, 24.61], [-6.33, 4.67, 37.97], [-4.1, 0.79, 37.94], [-4.1, 3.36, 37.94], [-6.49, 2.07, 38.3], [-3.3, 2.07, 35.84], [-5.59, 0.81, 35.86], [-5.58, 3.34, 35.86], [-3.17, 4.67, 35.83], [-6.26, 4.67, 33.69], [-4.08, 0.78, 33.68], [-4.08, 3.37, 33.68], [-6.48, 2.07, 33.66], [-3.41, 2.09, 31.52], [-5.6, 0.78, 31.45], [-5.59, 3.38, 31.46], [-3.18, 4.69, 31.54], [-6.29, 4.73, 29.1], [-4.1, 0.78, 29.38], [-4.09, 3.46, 29.38], [-6.43, 2.12, 29.16], [-3.56, 2.14, 27.33], [-5.76, 0.92, 26.78], [-5.68, 3.52, 26.84], [-3.12, 4.74, 27.09], [-11.13, 4.67, 37.97], [-8.9, 0.79, 37.94], [-8.9, 3.36, 37.94], [-11.29, 2.07, 38.3], [-8.1, 2.07, 35.84], [-10.38, 0.81, 35.86], [-10.38, 3.34, 35.86], [-7.96, 4.67, 35.83], [-11.05, 4.67, 33.69], [-8.87, 0.78, 33.68], [-8.87, 3.37, 33.68], [-11.27, 2.07, 33.66], [-8.11, 2.07, 31.49], [-10.31, 0.75, 31.55], [-10.31, 3.36, 31.54], [-7.93, 4.67, 31.46], [-11.06, 4.64, 29.42], [-8.85, 0.77, 29.33], [-8.85, 3.38, 29.29], [-11.3, 2.04, 29.45], [-8.18, 2.04, 27.18], [-10.47, 0.76, 27.29], [-10.48, 3.29, 27.28], [-8.23, 4.65, 26.69], [-1.54, 4.67, 37.97], [-13.69, 0.79, 37.94], [-13.69, 3.36, 37.94], [-1.7, 2.07, 38.3], [-12.89, 2.07, 35.84], [-0.79, 0.81, 35.86], [-0.79, 3.34, 35.86], [-12.76, 4.67, 35.83], [-1.46, 4.67, 33.69], [-13.67, 0.78, 33.68], [-13.67, 3.37, 33.68], [-1.68, 2.07, 33.66], [-13.02, 2.07, 31.56], [-0.8, 0.76, 31.5], [-0.8, 3.38, 31.5], [-12.73, 4.67, 31.54], [-1.5, 4.66, 29.32], [-13.65, 0.73, 29.39], [-13.64, 3.37, 29.41], [-1.71, 2.07, 29.33], [-12.82, 2.01, 27.2], [-0.62, 0.77, 27.25], [-0.59, 3.36, 27.27], [-12.7, 4.61, 26.66]], "relaxed_positions_A": [[-10.79, 2.11, 6.84], [-8.99, 0.98, 6.5], [-8.99, 3.43, 6.56], [-8.99, 4.76, 8.11], [-10.79, 0.75, 8.36], [-10.79, 3.39, 8.4], [-10.78, 2.55, 10.33], [-8.99, 1.6, 10.33], [-8.99, 4.19, 10.17], [-8.99, 0.0, 12.01], [-10.79, 1.04, 12.01], [-10.79, 3.64, 12.01], [-10.79, 2.6, 13.81], [-8.99, 1.56, 13.81], [-8.99, 4.16, 13.81], [-8.99, 0.0, 15.61], [-10.79, 1.04, 15.61], [-10.79, 3.64, 15.61], [-10.79, 2.6, 17.41], [-8.99, 1.56, 17.41], [-8.99, 4.16, 17.41], [-8.99, 0.0, 19.21], [-10.79, 1.04, 19.21], [-10.79, 3.64, 19.21], [-10.78, 2.58, 20.97], [-8.98, 1.57, 20.99], [-9.0, 4.17, 21.0], [-8.97, 5.09, 22.91], [-10.79, 0.98, 22.78], [-10.73, 3.6, 22.83], [-10.82, 2.42, 24.44], [-9.01, 1.43, 24.45], [-8.81, 3.97, 24.67], [-7.19, 2.11, 6.84], [-5.39, 0.98, 6.5], [-5.39, 3.43, 6.56], [-5.39, 4.76, 8.11], [-7.19, 0.75, 8.36], [-7.19, 3.39, 8.4], [-7.19, 2.55, 10.33], [-5.39, 1.6, 10.33], [-5.4, 4.19, 10.17], [-5.39, 0.0, 12.01], [-7.19, 1.04, 12.01], [-7.19, 3.64, 12.01], [-7.19, 2.6, 13.81], [-5.39, 1.56, 13.81], [-5.39, 4.16, 13.81], [-5.39, 0.0, 15.61], [-7.19, 1.04, 15.61], [-7.19, 3.64, 15.61], [-7.19, 2.6, 17.41], [-5.39, 1.56, 17.41], [-5.39, 4.16, 17.41], [-5.39, 0.0, 19.21], [-7.19, 1.04, 19.21], [-7.19, 3.64, 19.21], [-7.17, 2.56, 20.93], [-5.39, 1.59, 20.9], [-5.38, 4.18, 21.02], [-5.39, 4.92, 23.01], [-7.12, 0.94, 22.8], [-7.19, 3.56, 22.76], [-7.14, 2.35, 24.4], [-5.42, 1.13, 24.7], [-5.39, 3.64, 24.61], [-3.6, 2.11, 6.84], [-1.8, 0.98, 6.5], [-1.8, 3.43, 6.56], [-1.8, 4.76, 8.11], [-3.59, 0.75, 8.36], [-3.6, 3.39, 8.4], [-3.59, 2.55, 10.33], [-1.8, 1.6, 10.33], [-1.8, 4.19, 10.17], [-1.8, 0.0, 12.01], [-3.6, 1.04, 12.01], [-3.6, 3.64, 12.01], [-3.6, 2.6, 13.81], [-1.8, 1.56, 13.81], [-1.8, 4.16, 13.81], [-1.8, 0.0, 15.61], [-3.6, 1.04, 15.61], [-3.6, 3.64, 15.61], [-3.6, 2.6, 17.41], [-1.8, 1.56, 17.41], [-1.8, 4.16, 17.41], [-1.8, 0.0, 19.21], [-3.6, 1.04, 19.21], [-3.6, 3.64, 19.21], [-3.6, 2.57, 20.93], [-1.81, 1.59, 20.92], [-1.8, 4.18, 21.03], [-1.82, 4.94, 23.01], [-3.62, 0.9, 22.86], [-3.61, 3.52, 22.81], [-3.61, 2.29, 24.46], [-1.8, 1.16, 24.64], [-1.82, 3.66, 24.6], [-0.0, 2.11, 6.84], [-12.59, 0.98, 6.5], [-12.59, 3.43, 6.56], [-12.58, 4.76, 8.11], [-14.38, 0.75, 8.36], [-0.0, 3.39, 8.4], [-14.38, 2.55, 10.33], [-12.58, 1.6, 10.33], [-12.59, 4.19, 10.17], [-12.59, 0.0, 12.01], [0.0, 1.04, 12.01], [0.0, 3.64, 12.01], [0.0, 2.6, 13.81], [-12.59, 1.56, 13.81], [-12.59, 4.16, 13.81], [-12.59, 0.0, 15.61], [0.0, 1.04, 15.61], [0.0, 3.64, 15.61], [0.0, 2.6, 17.41], [-12.59, 1.56, 17.41], [-12.59, 4.16, 17.41], [-12.59, 0.0, 19.21], [0.0, 1.04, 19.21], [0.0, 3.64, 19.21], [-0.03, 2.57, 20.95], [-12.6, 1.57, 21.0], [-12.56, 4.17, 21.01], [-12.6, 5.11, 22.88], [-0.06, 0.94, 22.8], [-14.36, 3.56, 22.81], [-0.12, 2.34, 24.43], [-12.6, 1.43, 24.47], [-12.54, 3.98, 24.63], [-6.42, 4.64, 38.06], [-4.18, 0.75, 38.03], [-4.18, 3.32, 38.03], [-6.57, 2.04, 38.39], [-3.39, 2.04, 35.94], [-5.67, 0.77, 35.95], [-5.67, 3.3, 35.95], [-3.25, 4.64, 35.93], [-6.34, 4.64, 33.78], [-4.16, 0.74, 33.78], [-4.16, 3.33, 33.77], [-6.56, 2.04, 33.75], [-3.45, 2.04, 31.6], [-5.65, 0.74, 31.57], [-5.65, 3.33, 31.58], [-3.23, 4.64, 31.62], [-6.37, 4.65, 29.33], [-4.17, 0.71, 29.45], [-4.17, 3.39, 29.46], [-6.52, 2.03, 29.31], [-3.69, 2.07, 27.38], [-5.85, 0.82, 26.87], [-5.85, 3.43, 27.09], [-3.28, 4.66, 27.16], [-11.21, 4.64, 38.06], [-8.98, 0.75, 38.03], [-8.98, 3.32, 38.03], [-11.37, 2.04, 38.39], [-8.18, 2.04, 35.94], [-10.46, 0.77, 35.95], [-10.46, 3.3, 35.95], [-8.05, 4.64, 35.93], [-11.13, 4.64, 33.78], [-8.96, 0.74, 33.78], [-8.96, 3.33, 33.77], [-11.35, 2.04, 33.75], [-8.2, 2.04, 31.6], [-10.39, 0.72, 31.63], [-10.39, 3.33, 31.62], [-8.0, 4.64, 31.56], [-11.15, 4.62, 29.5], [-8.94, 0.73, 29.4], [-8.92, 3.35, 29.38], [-11.39, 2.01, 29.51], [-8.2, 2.01, 27.27], [-10.51, 0.75, 27.34], [-10.52, 3.28, 27.37], [-8.29, 4.61, 26.72], [-1.62, 4.64, 38.06], [-13.77, 0.75, 38.03], [-13.77, 3.32, 38.03], [-1.78, 2.04, 38.39], [-12.97, 2.04, 35.94], [-0.87, 0.77, 35.95], [-0.87, 3.3, 35.95], [-12.84, 4.64, 35.93], [-1.54, 4.64, 33.78], [-13.75, 0.74, 33.78], [-13.75, 3.33, 33.77], [-1.77, 2.04, 33.75], [-13.09, 2.04, 31.65], [-0.88, 0.73, 31.57], [-0.88, 3.34, 31.56], [-12.81, 4.64, 31.63], [-1.59, 4.63, 29.36], [-13.76, 0.72, 29.46], [-13.72, 3.35, 29.48], [-1.8, 2.04, 29.34], [-12.87, 2.0, 27.27], [-0.67, 0.72, 27.27], [-0.63, 3.37, 27.32], [-12.72, 4.61, 26.68]], "largest_force_eV_per_A": 0.068}, "run_times": ["structure search with the learned potential PET-MAD and D3 (204 atoms): 580 s on 16 vCPUs (AMD EPYC).", "r²SCAN+rVV10 potentials and edges of a bulk crystal in our DFT code (6 atoms): 4 s on 16 vCPUs (AMD EPYC).", "HSE06 band edges of a bulk crystal in our DFT code (6 atoms): 6 s on 16 vCPUs (AMD EPYC).", "r²SCAN+rVV10 relaxation of a slab in our DFT code, 4 runs (72 to 204 atoms): 217 to 3,632 s each on 16 vCPUs (Intel Xeon).", "r²SCAN+rVV10 single point of a slab in our DFT code, 3 runs (72 to 204 atoms): 89 to 668 s each on 16 vCPUs (Intel Xeon)."]}